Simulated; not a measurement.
{"series": "Reactions of BCl3 in the gas: insertion at B–Cl", "what_changes": "the other molecule", "about": "These values are gathered from the members' own records, and the series may have further members that aren't given here. A pair of members is compared in the methods that have both. The methods disagree on it if two put it in opposite orders, each by more than any stated margin, and it's otherwise too close to tell if one is within that margin. Signs are counted likewise. A percentage is null where the mean size is within the margin. Agreement between methods doesn't show that they're right.", "quantities": [{"quantity": "the reaction's enthalpy at 298 K, in kJ/mol", "methods_and_checks": ["Single points in def2-TZVPD in PySCF, on ωB97X-D3(BJ) structures (or in a few cases ωB97X-V's) that the learned potential OrbMol-v2 proposed, with harmonic thermal terms. Each is one reaction of free molecules in the gas, which was listed by rule, and the pair may react faster in another way. Against measurements on small molecules, ωB97M-V missed three of our five marks. Its reaction enthalpies are off by 7 kJ/mol on average (8%) in 27 cases with no transition metal, which passed, and by 20 (24%) in 14 with one, which missed. Its 16 rates of abstraction are off threefold on average, which passed. Its 12 other rates are off twentyfold, and their changes between like cases by 106%, which missed. The worst are its only two of transition metals: Ti(NMe2)4 with NH3 is ten million times too slow, for no known reason, and Fe(CO)4 with H2, which changes spin, 20,000 times too fast. Its 20 activation energies are off by 7 kJ/mol (42%), which missed. In that order CCSD(T), which lacks that Ti case, is off by 6%, 16%, elevenfold, eightfold and 21%. Four more cases have no calculated rate. Nearly all the rates are of silanes and germanes, and none is of Mo, W, Ru, Rh or Ir, nor of an exchange between centres, a silylation, an addition to an oxo or a transfer of O."], "members": [{"member": "BCl3 + GeH2 → BCl2GeH2Cl", "note": "Its own record has doubts.", "ωB97M-V": -138.5, "PW6B95-D3(BJ)": -142.2, "PBE0-D3(BJ)": -157.0, "r²SCAN-D4": -159.9}, {"member": "BCl3 + SiCl2 → BCl2SiCl3", "note": "Its own record has doubts.", "ωB97M-V": -134.1, "PW6B95-D3(BJ)": -139.6, "PBE0-D3(BJ)": -154.7, "r²SCAN-D4": -156.8}, {"member": "BCl3 + SiF2 → BCl2SiClF2", "note": "Its own record has doubts.", "ωB97M-V": -126.4, "PW6B95-D3(BJ)": -136.9, "PBE0-D3(BJ)": -151.1, "r²SCAN-D4": -159.3}, {"member": "BCl3 + SiH2 → BCl2SiH2Cl", "note": "Its own record has doubts.", "ωB97M-V": -218.6, "PW6B95-D3(BJ)": -229.3, "PBE0-D3(BJ)": -240.4, "r²SCAN-D4": -245.4}, {"member": "BCl3 + SiHCl → BCl2SiHCl2", "note": "Its own record has doubts.", "ωB97M-V": -182.4, "PW6B95-D3(BJ)": -190.0, "PBE0-D3(BJ)": -203.3, "r²SCAN-D4": -207.3}], "agreement": {"margin": 4.0, "all methods": {"on_each_member's_sign": {"agree": 5, "disagree": 0}, "on_each_pair's_order": {"agree": 7, "disagree": 0, "too_close_to_tell": 3}}, "PW6B95-D3(BJ) against ωB97M-V": {"on_each_member's_sign": {"agree": 5, "disagree": 0}, "on_each_pair's_order": {"agree": 8, "disagree": 0, "too_close_to_tell": 2}, "mean_difference": -7.6, "mean_absolute_difference_as_percent_of_the_mean_size": 4.8, "mean_absolute_difference_in_changes_between_members_as_percent_of_their_mean_size": 8.2}, "PBE0-D3(BJ) against ωB97M-V": {"on_each_member's_sign": {"agree": 5, "disagree": 0}, "on_each_pair's_order": {"agree": 8, "disagree": 0, "too_close_to_tell": 2}, "mean_difference": -21.3, "mean_absolute_difference_as_percent_of_the_mean_size": 13.3, "mean_absolute_difference_in_changes_between_members_as_percent_of_their_mean_size": 5.8}, "r²SCAN-D4 against ωB97M-V": {"on_each_member's_sign": {"agree": 5, "disagree": 0}, "on_each_pair's_order": {"agree": 7, "disagree": 0, "too_close_to_tell": 3}, "mean_difference": -25.7, "mean_absolute_difference_as_percent_of_the_mean_size": 16.1, "mean_absolute_difference_in_changes_between_members_as_percent_of_their_mean_size": 11.6}}}, {"quantity": "the enthalpy of the fastest path's highest saddle over the free reactants at 298 K, in kJ/mol", "methods_and_checks": ["Single points in def2-TZVPD in PySCF, on ωB97X-D3(BJ) structures (or in a few cases ωB97X-V's) that the learned potential OrbMol-v2 proposed, with harmonic thermal terms. Each is one reaction of free molecules in the gas, which was listed by rule, and the pair may react faster in another way. Against measurements on small molecules, ωB97M-V missed three of our five marks. Its reaction enthalpies are off by 7 kJ/mol on average (8%) in 27 cases with no transition metal, which passed, and by 20 (24%) in 14 with one, which missed. Its 16 rates of abstraction are off threefold on average, which passed. Its 12 other rates are off twentyfold, and their changes between like cases by 106%, which missed. The worst are its only two of transition metals: Ti(NMe2)4 with NH3 is ten million times too slow, for no known reason, and Fe(CO)4 with H2, which changes spin, 20,000 times too fast. Its 20 activation energies are off by 7 kJ/mol (42%), which missed. In that order CCSD(T), which lacks that Ti case, is off by 6%, 16%, elevenfold, eightfold and 21%. Four more cases have no calculated rate. Nearly all the rates are of silanes and germanes, and none is of Mo, W, Ru, Rh or Ir, nor of an exchange between centres, a silylation, an addition to an oxo or a transfer of O."], "members": [{"member": "BCl3 + SiCl2 → BCl2SiCl3", "note": "Its own record has doubts.", "ωB97M-V": 5.3, "PW6B95-D3(BJ)": -0.1, "PBE0-D3(BJ)": -9.0, "r²SCAN-D4": -6.9}, {"member": "BCl3 + SiF2 → BCl2SiClF2", "note": "Its own record has doubts.", "ωB97M-V": 17.8, "PW6B95-D3(BJ)": 10.9, "PBE0-D3(BJ)": 1.1, "r²SCAN-D4": 0.5}], "agreement": {"margin": 4.0, "all methods": {"on_each_member's_sign": {"agree": 0, "disagree": 1, "too_close_to_tell": 1}, "on_each_pair's_order": {"agree": 1, "disagree": 0}}, "PW6B95-D3(BJ) against ωB97M-V": {"on_each_member's_sign": {"agree": 1, "disagree": 0, "too_close_to_tell": 1}, "on_each_pair's_order": {"agree": 1, "disagree": 0}, "mean_difference": -6.15, "mean_absolute_difference_as_percent_of_the_mean_size": 53.2, "mean_absolute_difference_in_changes_between_members_as_percent_of_their_mean_size": 12.0}, "PBE0-D3(BJ) against ωB97M-V": {"on_each_member's_sign": {"agree": 0, "disagree": 1, "too_close_to_tell": 1}, "on_each_pair's_order": {"agree": 1, "disagree": 0}, "mean_difference": -15.5, "mean_absolute_difference_as_percent_of_the_mean_size": 134.2, "mean_absolute_difference_in_changes_between_members_as_percent_of_their_mean_size": 19.2}, "r²SCAN-D4 against ωB97M-V": {"on_each_member's_sign": {"agree": 0, "disagree": 1, "too_close_to_tell": 1}, "on_each_pair's_order": {"agree": 1, "disagree": 0}, "mean_difference": -14.8, "mean_absolute_difference_as_percent_of_the_mean_size": 127.7, "mean_absolute_difference_in_changes_between_members_as_percent_of_their_mean_size": 40.8}}}]}